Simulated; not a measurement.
{"series": "The coherent twin boundary on (1 1 1) in L1₀ TiAl, by normal strain", "what_changes": "the normal strain", "about": "These values are gathered from the members' own records, and the series may have further members that aren't given here. A pair of members is compared in the methods that have both. The methods disagree on it if two put it in opposite orders, each by more than any stated margin, and it's otherwise too close to tell if one is within that margin. Signs are counted likewise. A percentage is null where the mean size is within the margin. Agreement between methods doesn't show that they're right.", "quantities": [{"quantity": "the fault's energy, in mJ/m²", "methods_and_checks": [{"for": ["−3% of normal strain", "+3% of normal strain"], "about": "r²SCAN relaxed a member in our DFT code, with plane waves and PAW, and any other functional is a single point on that structure, scaled to its own volume but for HSE06 and TASK. The strain lies along the normal, with the plane's lattice held, and the crystal free to shear. Every functional's energy is at r²SCAN's constant normal stress, and counts the work done against that, which is most of the strain's effect, so their agreement on it says little. Boundaries of this sort haven't been checked against measurements. The effect of strain or of carriers hasn't been checked against measurements."}, {"for": ["none"], "about": "r²SCAN relaxed a member in our DFT code, with plane waves and PAW, and any other functional is a single point on that structure, scaled to its own volume but for HSE06 and TASK. Boundaries of this sort haven't been checked against measurements."}], "members": [{"member": "−3% of normal strain", "note": "For 2 of the structures r²SCAN's search found a state with moments on most atoms of an element, of up to 0.5 μB, and up to 1.9 meV an atom lower. The host isn't a magnet, so that was taken as the functional's error, and the state without spin is given.", "r2SCAN": 74.1, "PBEsol": 54.6, "RPBE": 60.5, "LDA": 53.3, "r2SCAN in VASP": 75.1}, {"member": "none", "note": "For 2 of the structures r²SCAN's search found a state with moments on most atoms of an element, of up to 0.6 μB, and up to 1.9 meV an atom lower. The host isn't a magnet, so that was taken as the functional's error, and the state without spin is given.", "r2SCAN": 89.4, "PBEsol": 70.8, "RPBE": 75.3, "LDA": 70.3}, {"member": "+3% of normal strain", "note": "For 2 of the structures r²SCAN's search found a state with moments on most atoms of an element, of up to 0.6 μB, and up to 1.6 meV an atom lower. The host isn't a magnet, so that was taken as the functional's error, and the state without spin is given.", "r2SCAN": 95.7, "PBEsol": 78.2, "RPBE": 80.5, "LDA": 78.8}], "agreement": {"margin": 2.0, "all methods": {"on_each_member's_sign": {"agree": 3, "disagree": 0}, "on_each_pair's_order": {"agree": 3, "disagree": 0}}, "PBEsol against r2SCAN": {"on_each_member's_sign": {"agree": 3, "disagree": 0}, "on_each_pair's_order": {"agree": 3, "disagree": 0}, "mean_difference": -18.5, "mean_absolute_difference_as_percent_of_the_mean_size": 21.5, "mean_absolute_difference_in_changes_between_members_as_percent_of_their_mean_size": 9.3}, "RPBE against r2SCAN": {"on_each_member's_sign": {"agree": 3, "disagree": 0}, "on_each_pair's_order": {"agree": 3, "disagree": 0}, "mean_difference": -14.3, "mean_absolute_difference_as_percent_of_the_mean_size": 16.6, "mean_absolute_difference_in_changes_between_members_as_percent_of_their_mean_size": 7.4}, "LDA against r2SCAN": {"on_each_member's_sign": {"agree": 3, "disagree": 0}, "on_each_pair's_order": {"agree": 3, "disagree": 0}, "mean_difference": -18.9, "mean_absolute_difference_as_percent_of_the_mean_size": 21.9, "mean_absolute_difference_in_changes_between_members_as_percent_of_their_mean_size": 18.1}}}]}